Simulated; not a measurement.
{"reaction": "TaF5 + CH3CH2OH → Ta(CH3CH2O)F4 + HF", "what": "Protolysis in the gas: the CH3CH2O of CH3CH2OH takes the place of F on Ta, and that leaves with its H.", "about": "One reaction of two uncharged molecules in the gas. The first is a precursor for atomic layer or chemical vapour deposition, a fragment of one or the product of its earlier exchanges, and the other a co-reactant, etchant, by-product or radical that it may meet. Such reactions run where doses overlap, and are only analogues of those on a surface. The reaction was listed by rule, so the same pair may react faster in another way, and its molecules may never have been made. Each is taken as a monomer, though some, such as BH3 and many of Al's, dimerise. Formulas show which atoms are joined, and no multiple bonds.", "method": {"program": "PySCF 2.15.1, in Gaussian basis sets with density fitting. Elements beyond Kr have scalar-relativistic core potentials, and lighter ones no relativity.", "search": "The learned potential OrbMol-v2 searched each molecule's shapes, conformers and spins. It sought the path from random guesses with the bonds half made, and by drawing the free molecules together, and followed each saddle down on both sides. Isomers of one complex are taken to interconvert freely.", "structures": "The lowest few forms of each molecule and the lowest path's saddles were relaxed in ωB97X-D3(BJ), in def2-TZVP with def2-SVP on C and H. So were that path's intermediates, and the reactants' complex and the deepest one where the potential binds them by over 34 kJ/mol, in one whole spin. That functional also gave the harmonic vibrations (by finite differences), the dipoles, the Mayer bond orders and the Hirshfeld charges, whose free atoms are spherical, spin-restricted Hartree–Fock ones.", "energies": "Single points on those structures in def2-TZVPD, with no counterpoise correction. ωB97M-V is the main method, and each molecule has the spin that is lowest in it. Open shells are unrestricted, and so is a singlet saddle, pair's complex or molecule with a partly filled d shell, where ωB97X-D3(BJ) finds that lower. Those states were tested for stability only in that functional, from which the others start. The d⁰ molecules of Cr, Ru and Os were tested too, unless a doubt says otherwise, but are taken as open shells only where all four functionals prefer that by 8 kJ/mol or more, since exact exchange favours it. Other singlet molecules are restricted and untested. r²SCAN has no exact exchange, and usually puts barriers too low. Spin–orbit coupling is left out, but for the levels of free O, OH and halogen atoms, which are from separate first-order PBE0 runs in our DFT code.", "CCSD(T)": "On restricted Hartree–Fock orbitals with a frozen core, in def2-TZVPP, plus MP2's change on going to def2-QZVPP. It isn't extrapolated to a complete basis. Transition metals' outer s and p shells, and the d shells of Ga to Br and In to I, are correlated in these valence bases with no counterpoise correction, which overbinds their saddles and complexes (by up to 26 kJ/mol, or 39%, in a few tests in MP2).", "thermal_terms": "Ideal gases at 1 bar, of rigid rotors with unscaled harmonic vibrations, each in one conformer. The entropy of modes under about 100 cm⁻¹ is damped by Grimme's formula. All the methods share these terms.", "rates": "Transition-state theory from the free reactants over each saddle, with Eckart's tunnelling. That is in series with their meeting, as hard spheres 5 Å across, and with the products' parting, by detailed balance with such a meeting (or for a single product, with its falling apart at kT/h). They're forward rates, in the limit of high pressure, with any complex in a steady state. An error of 10 kJ/mol changes one eightfold at 300 °C. The shared entropies' error can be tenfold too, and isn't in the spread."}, "known_errors": ["Against measurements on small molecules, ωB97M-V missed three of our five marks. Its reaction enthalpies are off by 7 kJ/mol on average (8%) in 27 cases with no transition metal, which passed, and by 20 (24%) in 14 with one, which missed. Its 16 rates of abstraction are off threefold on average, which passed. Its 12 other rates are off twentyfold, and their changes between like cases by 106%, which missed. The worst are its only two of transition metals: Ti(NMe2)4 with NH3 is ten million times too slow, for no known reason, and Fe(CO)4 with H2, which changes spin, 20,000 times too fast. Its 20 activation energies are off by 7 kJ/mol (42%), which missed. In that order CCSD(T), which lacks that Ti case, is off by 6%, 16%, elevenfold, eightfold and 21%. Four more cases have no calculated rate. Nearly all the rates are of silanes and germanes, and none is of Mo, W, Ru, Rh or Ir, nor of an exchange between centres, a silylation, an addition to an oxo or a transfer of O.", "In 47 random cases with a rate, most of them small, a separate search from other random starts gave one over ten times higher in 1 (2%), by 300,000 times, and over ten times lower in 2.", "DFT refines only the potential's lowest saddle for a stage, unless that fails. "], "molecules": {"TaF5": {"spin": "singlet", "reacting_bonds": ["Ta–F 1.85 Å, order 1.07"], "charges_e": ["Ta +1.04"], "dipole_D": 0.01, "symmetry_number": 6}, "CH3CH2OH": {"spin": "singlet", "reacting_bonds": ["H–O 0.96 Å, order 0.98"], "dipole_D": 1.66, "symmetry_number": 1}, "Ta(CH3CH2O)F4": {"spin": "singlet", "reacting_bonds": ["Ta–O 1.83 Å, order 1.22"], "charges_e": ["Ta +0.97"], "dipole_D": 4.43, "symmetry_number": 1}, "HF": {"spin": "singlet", "reacting_bonds": ["H–F 0.93 Å, order 0.97"], "dipole_D": 1.9, "symmetry_number": 1}}, "reaction_enthalpy_at_298_K_kJ_mol": {"ωB97M-V": 5.2, "PW6B95-D3(BJ)": 1.1, "PBE0-D3(BJ)": 3.0, "r²SCAN-D4": 10.0, "CCSD(T)": -2.7, "range": "12.7 kJ/mol, of values near zero", "signs": "differ"}, "of_which_zero_point_kJ_mol": -6.4, "reaction_entropy_at_298_K_J_mol_K": -5.1, "ωB97M-V_reaction_free_energy_at_1_bar_kJ_mol": {"100 °C": 7.9, "200 °C": 9.6, "300 °C": 11.3, "400 °C": 13.0}, "paths": [{"whole_spin": "singlet", "tries": 176, "path": "The lowest found. A lower one may exist.", "stages": [{"saddle_between": "the reactants' complex and the products' complex, by descents on the potential, whose saddle is like this one", "imaginary_mode_cm-1": "266i", "enthalpy_over_the_free_reactants_at_298_K_kJ_mol": {"ωB97M-V": -16.7, "PW6B95-D3(BJ)": -12.2, "PBE0-D3(BJ)": -14.0, "r²SCAN-D4": -21.0, "CCSD(T)": -20.7, "range": "8.8 kJ/mol, 52% of their mean size", "signs": "agree"}, "of_which_zero_point_kJ_mol": -1.2, "entropy_at_298_K_J_mol_K": -167.1, "parting": ["Ta–F 2.24 Å, order 0.38", "H–O 1.38 Å, order 0.28"], "forming": ["Ta–O 2.00 Å, order 0.82", "H–F 1.05 Å, order 0.65"], "charge_on_the_first_reactants_atoms_e": -0.1, "structure_Å": "Ta 0.00 0.00 0.00; F -0.55 -1.71 0.59; F 0.60 1.60 -0.79; F -0.68 -0.53 -2.06; F 0.84 0.36 1.61; F -1.74 0.64 0.17; C 2.89 -2.13 0.35; H 3.44 -3.07 0.50; H 2.30 -1.94 1.27; H 3.63 -1.32 0.23; C 2.00 -2.23 -0.86; H 2.58 -2.47 -1.77; H 1.23 -3.01 -0.73; O 1.33 -0.98 -1.12; H 0.29 -0.91 -2.03"}], "lowest_complexes_found": [{"what": "the reactants' complex", "enthalpy_over_the_free_reactants_at_298_K_kJ_mol": {"ωB97M-V": -113.0, "PW6B95-D3(BJ)": -106.9, "PBE0-D3(BJ)": -103.3, "r²SCAN-D4": -108.1, "range": "9.7 kJ/mol, 9% of their mean size", "signs": "agree"}, "entropy_at_298_K_J_mol_K": -153.1, "parting": ["Ta–F 1.89 Å, order 0.97", "H–O 0.97 Å, order 0.94"], "forming": ["Ta–O 2.23 Å, order 0.38", "H–F 2.35 Å, order 0.00"], "charge_on_the_first_reactants_atoms_e": -0.29}]}], "rates": {"°C": [100, 200, 300, 400], "log10_rate_constant_cm3_per_molecule_and_s": {"ωB97M-V": [-12.9, -13.2, -13.4, -13.6], "PW6B95-D3(BJ)": [-13.5, -13.7, -13.9, -13.9], "PBE0-D3(BJ)": [-13.2, -13.5, -13.7, -13.8], "r²SCAN-D4": [-12.3, -12.8, -13.1, -13.2], "CCSD(T)": [-12.3, -12.8, -13.1, -13.3], "range": [1.2, 0.9, 0.8, 0.7]}, "ωB97M-V_log10_chance_per_collision": [-3.4, -3.8, -4.1, -4.2], "ωB97M-V_limited_at_300_°C_by": "a saddle", "ωB97M-V_tunnelling_factor_at_the_highest_saddle": [1.0, 1.0, 1.0, 1.0]}, "doubts": ["Some of these results are doubtful; see the notes after them."], "notes_on_the_results": {"doubts": ["Its highest saddle lies below the free reactants in electronic energy, where transition-state theory overstates the rate. No barrier was sought on the way into the complex before it."]}, "run_times": ["search over shapes, conformers and spins, with the learned potential OrbMol-v2, 4 runs (2 to 13 atoms): 12 to 49 s each on 4 vCPUs (AMD EPYC, Intel Xeon).", "ωB97X-D3(BJ) relaxations and vibrations, and single points in four functionals, in PySCF, 2 runs (6 to 13 atoms): 149 to 2,241 s each on 8 vCPUs (AMD EPYC).", "ωB97X-D3(BJ) relaxations and vibrations, and single points in four functionals, in PySCF, 2 runs (2 to 9 atoms): 10 to 112 s each on 4 vCPUs (AMD EPYC, Intel Xeon).", "search for a reaction's path, with the learned potential OrbMol-v2, 2 runs (15 atoms): 412 to 585 s each on 16 vCPUs (AMD EPYC).", "ωB97X-D3(BJ) saddle search and vibrations, and single points in four functionals, in PySCF (15 atoms): 1,369 s on 8 vCPUs (AMD EPYC).", "ωB97X-D3(BJ) relaxation of a complex, its vibrations, and single points in four functionals, in PySCF (15 atoms): 1,132 s on 8 vCPUs (Intel Xeon).", "CCSD(T) in a triple-zeta basis, and MP2 in that and a quadruple-zeta one, in PySCF (15 atoms): 5,117 s on 32 vCPUs (AMD EPYC).", "CCSD(T) in a triple-zeta basis, and MP2 in that and a quadruple-zeta one, in PySCF (6 atoms): 641 s on 8 vCPUs (AMD EPYC).", "CCSD(T) in a triple-zeta basis, and MP2 in that and a quadruple-zeta one, in PySCF, 2 runs (2 to 9 atoms): 4 to 73 s each on 4 vCPUs (AMD EPYC, Intel Xeon).", "CCSD(T) in a triple-zeta basis, and MP2 in that and a quadruple-zeta one, in PySCF (13 atoms): 2,852 s on 16 vCPUs (AMD EPYC)."]}